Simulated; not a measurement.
{"formula": "Y3CuSe6", "space_group": "P2_1/m", "property": "band gap", "method": {"name": "HSE06, without phonons or spin–orbit coupling, but for the values that name the coupling", "program": "dft", "known_error": "In our tests on 80 compounds of Cu or Ag, HSE06 missed the measured gap by 0.35 eV on average, and was usually too narrow."}, "structure": {"cell": {"a": 7.098, "b": 16.886, "c": 7.752, "beta": 90.57}, "sites": [["Y", "2e", 0.2336, 0.25, 0.0572], ["Y", "2e", 0.7623, 0.25, 0.5566], ["Y", "4f", 0.2544, 0.0876, 0.4423], ["Y", "4f", 0.2706, 0.5919, 0.0574], ["Cu", "4f", 0.1076, 0.0294, 0.7981], ["Se", "2e", 0.1128, 0.25, 0.399], ["Se", "2e", 0.8768, 0.25, 0.9015], ["Se", "4f", 0.1055, 0.083, 0.0936], ["Se", "4f", 0.1159, 0.5815, 0.4025], ["Se", "4f", 0.4223, 0.1761, 0.7468], ["Se", "4f", 0.4322, 0, 0.7489], ["Se", "4f", 0.4327, 0.6751, 0.7492]], "relaxed_in": "r²SCAN", "starting_structure": "a guess, made by putting other elements into another crystal's structure, and relaxing or resizing it with learned potentials"}, "values": {"band_gap_eV": 1.47, "gap_type": "direct", "valence_top_at": "Γ", "conduction_bottom_at": "Γ", "least_direct_gap_eV": 1.47, "band_gap_with_spin_orbit_eV": 1.46}, "ground_state": {"method": "r²SCAN", "program": "dft", "energy_above_hull_meV_per_atom": 22, "band_gap_eV": 0.92, "magnetic_order": "none"}, "notes_on_the_results": {"notes": ["The gap with spin–orbit coupling is HSE06's, less the 0.01 eV that the coupling takes from the gap in r²SCAN on this structure."]}, "run_times": {"this_property": ["HSE06 single point with band energies (40 atoms, 6 k-points, bands at 7 k-points): 94 s on 32 vCPUs (Intel Xeon).", "r²SCAN+SOC single point with band energies (40 atoms, 16 k-points, with a search for the band edges over many further k-points): 2.5 min on 16 vCPUs (Intel Xeon).", "Together these used 89 vCPU-minutes.", "Of these, the runs added for a study of the band edges with spin–orbit coupling (methods run: r²SCAN+SOC) used 39 vCPU-minutes.", "A calculation may also rest on runs that weren't added for it."]}}